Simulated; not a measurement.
{"property": "how strain changes a point defect's energies", "host": "monoclinic HfO2", "formula": "HfO2", "defect": "C on a site of O paired with S on a site of O", "symbol": "C_O–S_O", "method": "Plane-wave PAW DFT, in a supercell of 144 sites with one k-point away from Γ, Gaussian smearing of 0.01 eV and no symmetry, at 0 K and without vibrations, dispersion or spin–orbit coupling. Each charge starts from its own lowest site, structure and spin, which a search of many sites, rebonded shapes and random moves had found in r²SCAN and HSE06, without strain and with an older build. HSE06 relaxed the atoms to 0.005 eV/Å without strain, and to 0.01 at each strain of the series. DD-r²SCAN and r²SCAN each moved the atoms again, without strain. Each method has its own lattice and elastic constants, and its cutoff's middle is 510 eV in HSE06, 570 eV in DD-r²SCAN and 570 eV in r²SCAN. DD-r²SCAN is a dielectric-dependent global hybrid on r²SCAN, whose 22.0% of exact exchange is the inverse of r²SCAN's optical permittivity. Each relaxed cell was searched for lower electronic states, with an open shell's net spin held. A strained one starts from the unstrained structure and magnetic order, so another form may come lower under strain. Dipoles come from the stress less the perfect supercell's, averaged over the defect's own symmetry. Charged formation energies have Kumagai and Oba's correction, with r²SCAN's static permittivity and its slope in the strain. Their dipoles take the band edge's own slope, in place of the program's estimated offset.", "known_error": "Against measurements, and as a share of their mean size, HSE06 missed the volumes of 12 dopants in Si, Ge, GaAs and diamond by 20% on average, the pressure shifts of 16 levels in Si, Ge, GaAs and InP by 19%, and the traceless dipoles of 6 defects in Si and diamond by 26%, with every clear sign right. Most of those levels' shifts are largely the band's own. No other host was checked, and so no oxide or nitride.", "definitions": "Strain and stress are positive in tension. The conventional cell's a lies along x and its b in the plane of x and y, and tensors are listed as xx, yy, zz, yz, xz and xy. The elastic dipole is minus the formation energy's slope in the strain, with the atoms' chemical potentials fixed. The relaxation volume is that energy's slope in the pressure, where 1 Å³ is 6.24 meV/GPa. It's the crystal's change of volume at a fixed number of sites. An atom's listed neighbours are only its nearest, and may leave out bonds that are over about a tenth longer. A charged defect's values depend on where its electrons go, and have the Fermi level tied to the valence band's top unless they name the conduction band. Where a strain splits either edge, dipoles and slopes take its mean, while the series takes the highest valence state and the lowest conduction one. Under biaxial strain the crystal is a film on the named plane with a free face, and under uniaxial stress a bar along the named direction with free sides, both by linear elasticity. The values hold only for the printed form and its copies under the host's symmetry. Any form on an unlike site or along an unlike bond wasn't strained, though it can lie close in energy and have slopes of the other sign.", "notes": ["By the search it can also take the charge +2, +4, +6 and +8, at which it wasn't strained.", "All the methods share a supercell and k-point that needn't have the host's symmetry. Where an unpaired electron has nearly equal orbitals to choose from, that can pick one or turn the dipole."], "host_crystal": {"space_group": "P2_1/c", "a_b_c_Å": {"HSE06": [5.127, 5.174, 5.302], "DD-r²SCAN": [5.102, 5.164, 5.274], "r²SCAN": [5.113, 5.182, 5.295]}, "β_in_HSE06_degrees": 99.6, "volume_per_atom_Å3": {"HSE06": 11.56, "DD-r²SCAN": 11.42, "r²SCAN": 11.53}, "bulk_modulus_GPa": {"HSE06": 209, "DD-r²SCAN": 202, "r²SCAN": 195}, "elastic_constants_in_HSE06_GPa": {"C11": 358, "C12": 180, "C13": 107, "C15": 45, "C22": 421, "C23": 174, "C25": -9, "C33": 305, "C35": 2, "C44": 97, "C46": -11, "C55": 101, "C66": 141}, "band_gap_eV": {"HSE06": 5.72, "DD-r²SCAN": 6.59, "r²SCAN": 4.59}, "gap_under_pressure_meV_per_GPa": {"HSE06": 0.4, "DD-r²SCAN": 7.8, "r²SCAN": 5.4}, "dipole_to_add_per_unit_charge_for_the_conduction_band_in_HSE06_eV": [0.9, 1.7, -2.1, 0.0, -2.7, 0.0]}, "states": [{"charge": 1, "net_spin_μB": 1, "structure_in_HSE06": {"point_group_within_0.04_Å": "1", "in_words": "One S lies between the sites, with 1 C at 1.72 Å and 1 Hf at 2.42 Å. One C has 1 S at 1.72 Å and 3 Hf at 2.20 to 2.37 Å, and lies 0.33 Å from a site of O, which in the perfect crystal has 3 neighbours at a mean 2.08 Å. A site of O, which in the perfect crystal has 3 neighbours at a mean 2.08 Å, is empty, with 2 Hf at 2.22 to 2.26 Å and 1 Hf at 2.42 Å from its middle. The host's other largest moves are Hf by 0.42 Å. The largest moments, in μB, are 0.49 on C and 0.13 on S.", "nearest_atoms_Å": ["C 0.36 -1.29 0.37", "S -0.27 0.28 0.08", "Hf 2.10 -0.10 -0.25", "Hf -0.77 0.25 -2.49", "Hf -1.34 -2.75 0.19", "Hf -1.36 2.64 0.30", "Hf 1.24 -2.24 2.36"]}, "Bader_charges_and_volumes_in_HSE06": "S -0.67 e and 17.8 Å³; C -1.06 e and 12.8 Å³; the perfect host's Hf +2.77 e and 9.8 Å³; the perfect host's O -1.39 e and 12.5 Å³", "elastic_dipole_eV": {"HSE06": [11.7, 15.9, 4.0, 3.1, 0.6, -0.5], "DD-r²SCAN": [11.2, 16.4, 2.1, 2.9, 1.2, -0.2], "r²SCAN": [11.2, 15.5, 2.7, 2.8, 1.1, -0.3]}, "relaxation_volume_Å3": {"HSE06": 6.5, "DD-r²SCAN": 5.0, "r²SCAN": 5.6}, "relaxation_volume_with_the_Fermi_level_at_the_conduction_band_Å3": {"HSE06": 6.6, "DD-r²SCAN": 6.3, "r²SCAN": 6.5}, "slopes_of_the_formation_energy": {"meV_per_%_of_biaxial_strain": {"(0 0 1)": {"HSE06": -237, "DD-r²SCAN": -252, "r²SCAN": -237}}, "meV_per_%_of_strain_under_uniaxial_stress": {"[1 0 0]": {"HSE06": -47, "DD-r²SCAN": -38, "r²SCAN": -43}}}}, {"charge": 0, "net_spin_μB": 0, "structure_in_HSE06": {"point_group_within_0.1_Å": "1", "in_words": "One C has 1 S at 1.81 Å and 3 Hf at 2.18 to 2.25 Å, and lies 0.44 Å from a site of O, which in the perfect crystal has 4 neighbours at a mean 2.20 Å. One S lies between the sites, with 1 C at 1.81 Å and 3 Hf at 2.51 to 2.55 Å. A site of O, which in the perfect crystal has 3 neighbours at a mean 2.08 Å, is empty, with 3 Hf at 2.24 to 2.30 Å from its middle. The host's other largest moves are O by 0.45 Å.", "nearest_atoms_Å": ["C -0.81 1.05 -0.49", "S 0.15 -0.15 0.46", "Hf -0.02 -0.23 -2.08", "Hf -0.42 2.81 0.75", "Hf -0.64 -2.55 0.75", "Hf -2.70 0.15 0.34", "Hf 2.61 0.30 0.29", "O 1.53 1.98 0.92"]}, "Bader_charges_and_volumes_in_HSE06": "C -1.47 e and 12.9 Å³; S -0.75 e and 17.7 Å³", "elastic_dipole_eV": {"HSE06": [9.6, 18.5, 5.9, 3.3, -0.2, 9.6], "DD-r²SCAN": [9.8, 18.5, 5.4, 3.3, 0.3, 10.0], "r²SCAN": [9.6, 17.8, 5.5, 3.3, 0.1, 9.7]}, "relaxation_volume_Å3": {"HSE06": 6.9, "DD-r²SCAN": 6.2, "r²SCAN": 6.5}, "slopes_of_the_formation_energy": {"meV_per_%_of_biaxial_strain": {"(0 0 1)": {"HSE06": -228, "DD-r²SCAN": -231, "r²SCAN": -221}}, "meV_per_%_of_strain_under_uniaxial_stress": {"[1 0 0]": {"HSE06": -18, "DD-r²SCAN": -18, "r²SCAN": -21}}}}, {"charge": -2, "net_spin_μB": 0, "structure_in_HSE06": {"point_group_within_0.1_Å": "1", "in_words": "One C has 4 Hf at 2.09 to 2.17 Å, and lies on a site of O, which in the perfect crystal has 4 neighbours at a mean 2.20 Å. One S has 3 Hf at 2.37 to 2.54 Å, 4 O at 2.68 to 2.81 Å and 1 Hf at 3.04 Å, and lies 0.76 Å from a site of O, which in the perfect crystal has 3 neighbours at a mean 2.08 Å. The host's other largest moves are O by 0.41 Å and O by 0.34 Å.", "nearest_atoms_Å": ["C -1.55 0.43 0.73", "S 1.55 -0.41 -0.71", "Hf -0.72 -1.12 -0.40", "Hf -0.92 1.87 2.13", "Hf -3.10 -0.61 1.74", "Hf -2.63 1.46 -0.84", "Hf 2.60 1.70 -0.96", "Hf 2.00 -0.72 1.77", "O 0.56 -2.87 -1.07", "O 3.60 0.50 0.80", "O 1.89 1.10 -2.99", "O 3.16 -2.30 0.60", "Hf 2.87 -0.63 -3.44"]}, "Bader_charges_and_volumes_in_HSE06": "C -1.97 e and 15.0 Å³; S -1.18 e and 20.0 Å³", "elastic_dipole_eV": {"HSE06": [24.6, 24.4, 6.1, -2.0, 1.6, 5.8], "DD-r²SCAN": [26.7, 24.7, 8.9, -2.0, 1.4, 6.0], "r²SCAN": [25.3, 23.8, 8.1, -1.8, 1.5, 5.7]}, "relaxation_volume_Å3": {"HSE06": 11.9, "DD-r²SCAN": 13.4, "r²SCAN": 13.1}, "relaxation_volume_with_the_Fermi_level_at_the_conduction_band_Å3": {"HSE06": 11.8, "DD-r²SCAN": 10.9, "r²SCAN": 11.4}, "slopes_of_the_formation_energy": {"meV_per_%_of_biaxial_strain": {"(0 0 1)": {"HSE06": -428, "DD-r²SCAN": -425, "r²SCAN": -409}}, "meV_per_%_of_strain_under_uniaxial_stress": {"[1 0 0]": {"HSE06": -137, "DD-r²SCAN": -154, "r²SCAN": -145}}}}], "levels": [{"transition": "(+1/0)", "notes": ["These charges' lowest forms are different centres, on unlike sites, along unlike axes or with their parts exchanged. So this level and its shifts hold only if the defect can move from one to the other."], "above_the_valence_band_eV": {"HSE06": 3.05, "DD-r²SCAN": 3.62, "r²SCAN": 2.39}, "growth_of_its_distance_from_the_valence_band_meV_per_GPa": {"HSE06": 2, "DD-r²SCAN": 7, "r²SCAN": 6}, "growth_of_its_distance_from_the_conduction_band_meV_per_GPa": {"HSE06": -2, "DD-r²SCAN": 1, "r²SCAN": 0}}, {"transition": "(0/-2)", "notes": ["These charges' lowest forms are different centres, on unlike sites, along unlike axes or with their parts exchanged. So this level and its shifts hold only if the defect can move from one to the other."], "above_the_valence_band_eV": {"HSE06": 3.84, "DD-r²SCAN": 4.3, "r²SCAN": 3.02}, "growth_of_its_distance_from_the_valence_band_meV_per_GPa": {"HSE06": 16, "DD-r²SCAN": 22, "r²SCAN": 21}, "growth_of_its_distance_from_the_conduction_band_meV_per_GPa": {"HSE06": -15, "DD-r²SCAN": -15, "r²SCAN": -15}}], "agreement_of_the_methods": "Each of the defect's volumes and slopes has 3 methods. Of the 14 that aren't close to zero, they agree on every sign, and their range is a median 10% of the largest size. They agree on the order of the charges' volumes.", "series_in_HSE06": {"hydrostatic_pressure": {"volume_change_%": [-1.5, 0.0, 1.5], "pressure_GPa": [3.05, 0.0, -3.16], "band_gap_eV": [5.732, 5.718, 5.723], "charge_+1": {"change_in_formation_energy_meV": [109, 0, -145], "the_same_at_the_conduction_band_meV": [123, 0, -140], "mean_distance_from_S_to_its_1_nearest_C_Å": [1.718, 1.717, 1.718], "mean_distance_from_C_to_its_1_nearest_S_Å": [1.718, 1.717, 1.718]}, "charge_0": {"change_in_formation_energy_meV": [124, 0, -147], "mean_distance_from_C_to_its_1_nearest_S_Å": [1.806, 1.81, 1.814], "mean_distance_from_S_to_its_1_nearest_C_Å": [1.806, 1.81, 1.814]}, "charge_-2": {"change_in_formation_energy_meV": [247, 0, -224], "mean_distance_from_C_to_its_4_nearest_Hf_Å": [2.112, 2.122, 2.131], "mean_distance_from_S_to_its_3_nearest_Hf_Å": [2.439, 2.438, 2.436]}, "(+1/0)_between_different_centres_above_the_valence_band_eV": [3.065, 3.05, 3.048], "(0/-2)_between_different_centres_above_the_valence_band_eV": [3.901, 3.84, 3.801]}, "biaxial_strain_on_(0 0 1)": {"strain_%": [-2.0, -1.0, 0.0, 1.0, 2.0], "stress_GPa": [-8.91, -4.41, 0.0, 4.24, 8.28], "volume_change_per_unit_strain": 1.08, "band_gap_eV": [5.882, 5.782, 5.718, 5.67, 5.63], "rise_of_the_valence_top_beyond_its_mean_slope_meV": [-37, -8, 0, -7, -28], "charge_+1": {"change_in_formation_energy_meV": [469, 235, 0, -241, -491], "the_same_at_the_conduction_band_meV": [632, 298, 0, -289, -579], "mean_distance_from_S_to_its_1_nearest_C_Å": [1.697, 1.707, 1.717, 1.726, 1.733], "mean_distance_from_C_to_its_1_nearest_S_Å": [1.697, 1.707, 1.717, 1.726, 1.733]}, "charge_0": {"change_in_formation_energy_meV": [489, 234, 0, -226, -449], "mean_distance_from_C_to_its_1_nearest_S_Å": [1.798, 1.805, 1.81, 1.815, 1.821], "mean_distance_from_S_to_its_1_nearest_C_Å": [1.798, 1.805, 1.81, 1.815, 1.821]}, "charge_-2": {"change_in_formation_energy_meV": [950, 448, 0, -410, -789], "mean_distance_from_C_to_its_4_nearest_Hf_Å": [2.116, 2.119, 2.122, 2.125, 2.129], "mean_distance_from_S_to_its_3_nearest_Hf_Å": [2.422, 2.43, 2.438, 2.448, 2.458]}, "(+1/0)_between_different_centres_above_the_valence_band_eV": [3.071, 3.05, 3.05, 3.065, 3.092], "(0/-2)_between_different_centres_above_the_valence_band_eV": [4.07, 3.947, 3.84, 3.747, 3.67]}, "uniaxial_stress_along_[1 0 0]": {"strain_%": [-1.0, 0.0, 1.0], "stress_GPa": [-2.48, 0.0, 2.59], "volume_change_per_unit_strain": 0.49, "band_gap_eV": [5.737, 5.718, 5.7], "charge_+1": {"change_in_formation_energy_meV": [41, 0, -55], "the_same_at_the_conduction_band_meV": [60, 0, -73], "mean_distance_from_S_to_its_1_nearest_C_Å": [1.719, 1.717, 1.716], "mean_distance_from_C_to_its_1_nearest_S_Å": [1.719, 1.717, 1.716]}, "charge_0": {"change_in_formation_energy_meV": [16, 0, -21], "mean_distance_from_C_to_its_1_nearest_S_Å": [1.809, 1.81, 1.812], "mean_distance_from_S_to_its_1_nearest_C_Å": [1.809, 1.81, 1.812]}, "charge_-2": {"change_in_formation_energy_meV": [137, 0, -137], "mean_distance_from_C_to_its_4_nearest_Hf_Å": [2.121, 2.122, 2.122], "mean_distance_from_S_to_its_3_nearest_Hf_Å": [2.441, 2.438, 2.437]}, "(+1/0)_between_different_centres_above_the_valence_band_eV": [3.025, 3.05, 3.084], "(0/-2)_between_different_centres_above_the_valence_band_eV": [3.9, 3.84, 3.782]}}, "run_times": ["HSE06 relaxation and search for lower states of the perfect supercell, in the DFT code (144 atoms): 42 s on one H200.", "HSE06 relaxation and search for lower states, in the DFT code, 3 runs (144 atoms): 45 to 53 s each on one H100.", "HSE06 relaxations and searches for lower states under strain of the perfect supercell, in the DFT code, 2 runs (144 atoms): 76 to 92 s each on one H200.", "HSE06 relaxations and searches for lower states under strain of the perfect supercell, in the DFT code (144 atoms): 138 s on one H100.", "HSE06 relaxations and searches for lower states under strain, in the DFT code, 3 runs (144 atoms): 287 to 320 s each on one H100.", "DD-r²SCAN relaxation and search for lower states of the perfect supercell, in the DFT code (144 atoms): 56 s on one H200.", "DD-r²SCAN relaxation and search for lower states, in the DFT code, 3 runs (144 atoms): 59 to 63 s each on one H100.", "r²SCAN relaxation and search for lower states of the perfect supercell, in the DFT code (144 atoms): 178 s on 16 vCPUs (AMD EPYC).", "r²SCAN relaxation and search for lower states, in the DFT code, 3 runs (144 atoms): 291 to 436 s each on 16 vCPUs (AMD EPYC 9755, Intel Xeon 6975P-C)."]}